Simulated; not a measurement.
{"formula": "Y5O4(TeO3)2Cl3", "space_group": "C2/m", "property": "effective masses", "method": {"name": "r²SCAN without spin–orbit coupling or phonons, as the bare bands' conductivity masses, averaged over each edge's carriers at 300 K", "program": "The DFT code and BoltzTraP2 26.3.1", "known_error": "In our tests against HSE06 with spin–orbit coupling, r²SCAN's mean masses were 8% off for the electrons of 12 semiconductors and 13% off for the holes of nine, which were mostly too light."}, "notes": ["A carrier's mass is the harmonic mean over directions.", "The distance to the next band is the least at one k-point, among the states within 0.1 eV of the edge.", "Spin–orbit coupling on its heavy atoms can change the masses markedly.", "Values are capped at 50 mₑ. A heavier mass is only rough, and the interpolation's noise can make it far too light.", "Coordinates of k are in the reciprocal axes of the conventional cell.", "The remaining notes are on the crystal's structure and ground state.", "The gap in r²SCAN is typically 20 to 30% too narrow, by our tests."], "caution": "Some of these results are doubtful; see the notes after them.", "structure": {"cell": {"a": 12.105, "b": 5.534, "c": 10.001, "beta": 90.47}, "sites": [["Y", "2a", 0, 0, 0], ["Y", "4i", 0.2888, 0, 0.9], ["Y", "4i", 0.4049, 0, 0.2237], ["Te", "4i", 0.0907, 0, 0.3305], ["Cl", "2d", 0, 0.5, 0.5], ["Cl", "4i", 0.1629, 0, 0.657], ["O", "4i", 0.238, 0, 0.293], ["O", "8j", 0.0587, 0.2447, 0.2013], ["O", "8j", 0.1439, 0.2533, 0.9426]], "relaxed_in": "r²SCAN", "starting_structure": "a guess, made by putting other elements into another crystal's structure, and relaxing or resizing it with learned potentials"}, "values": {"electron_mass_mₑ": 1.2, "electron_masses_by_direction_mₑ": {"along b": 0.57, "along c": 1.5, "normal to the bc plane": 36}, "electron_density_of_states_mass_mₑ": 3.1, "effective_density_of_conduction_states_at_300_K_per_cm3": 1.4e+20, "conduction_bottom_at": "near k = (0.11, 0.52, −0.49)", "distance_to_the_next_conduction_band_eV": 0.58, "hole_mass_mₑ": 2.2, "hole_masses_by_direction_mₑ": {"along b": 0.76, "normal to the bc plane": 21, "along c": "over 50"}, "hole_density_of_states_mass_mₑ": 7.6, "effective_density_of_valence_states_at_300_K_per_cm3": 5.2e+20, "valence_top_at": "Γ", "distance_to_the_next_valence_band_eV": 0.01}, "ground_state": {"method": "r²SCAN", "program": "dft", "energy_above_hull_meV_per_atom": 0, "magnetic_order": "none"}, "notes_on_the_results": {"notes": ["Holes, whose edge lies at Γ: 0.76 mₑ along b, 20.6 normal to the bc plane and 210 along c, with a harmonic mean of 2.20. Their density-of-states mass, with all bands and valleys, is 7.59 mₑ. At the edge's own wavevector, the next band lies 0.31 eV lower. Among the states within 0.1 eV of the edge, that vertical distance falls to about 0.01 eV.", "With spin–orbit coupling the valence top is at a point near k = (0.5, 0, −0.08), so the holes' masses may differ from these."]}, "run_times": {"this_property": ["r²SCAN single point with band energies, 5 runs (20 atoms, 30 k-points): from 14 s (bands at 50 k-points) to 47 s (bands at 264 k-points) on 16 vCPUs (Intel Xeon), summing to 2.8 min.", "r²SCAN single point with band energies (20 atoms, 30 k-points, bands at 2 k-points): 16 s on 4 vCPUs (Intel Xeon).", "BoltzTraP2, band interpolation and Boltzmann transport (20 atoms, 8 bands, 556 irreducible k-points): 5 s on 4 vCPUs (AMD EPYC).", "Together these used 47 vCPU-minutes."]}}